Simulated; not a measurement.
{"formula": "YP7", "space_group": "P2_1/c", "property": "effective masses", "method": {"name": "r²SCAN without spin–orbit coupling or phonons, as the bare bands' conductivity masses, averaged over each edge's carriers at 300 K", "program": "The DFT code and BoltzTraP2 26.3.1", "known_error": "In our tests against HSE06 with spin–orbit coupling, r²SCAN's mean masses were 8% off for the electrons of 12 semiconductors and 13% off for the holes of nine, which were mostly too light."}, "notes": ["A carrier's mass is the harmonic mean over directions.", "The distance to the next band is the least at one k-point, among the states within 0.1 eV of the edge.", "Coordinates of k are in the reciprocal axes of the conventional cell."], "structure": {"cell": {"a": 6.787, "b": 11.562, "c": 10.046, "beta": 128.75}, "sites": [["Y", "4e", 0.1107, 0.152, 0.2166], ["P", "4e", 0.1653, 0.0131, 0.5052], ["P", "4e", 0.2545, 0.5969, 0.6713], ["P", "4e", 0.2834, 0.72, 0.2503], ["P", "4e", 0.3064, 0.1905, 0.0282], ["P", "4e", 0.3068, 0.0321, 0.9092], ["P", "4e", 0.3066, 0.6619, 0.0494], ["P", "4e", 0.361, 0.1155, 0.738]], "relaxed_in": "r²SCAN", "starting_structure": "a guess, made by putting other elements into another crystal's structure, and relaxing or resizing it with learned potentials"}, "values": {"electron_mass_mₑ": 0.87, "electron_masses_by_direction_mₑ": {"at 10° from the normal to the bc plane": 0.36, "at 10° from c": 2.4, "along b": 3.6}, "electron_density_of_states_mass_mₑ": 2.2, "effective_density_of_conduction_states_at_300_K_per_cm3": 8.4e+19, "conduction_bottom_at": "near k = (0.5, 0.28, 0)", "distance_to_the_next_conduction_band_eV": 0.0, "hole_mass_mₑ": 0.83, "hole_masses_by_direction_mₑ": {"at 7° from c": 0.5, "at 7° from the normal to the bc plane": 0.85, "along b": 2.4}, "hole_density_of_states_mass_mₑ": 2.1, "effective_density_of_valence_states_at_300_K_per_cm3": 7.7e+19, "valence_top_at": "near k = (0.21, 0.33, 0.2)", "distance_to_the_next_valence_band_eV": 0.0}, "ground_state": {"method": "r²SCAN", "program": "dft", "energy_above_hull_meV_per_atom": 49, "magnetic_order": "none"}, "notes_on_the_results": {"notes": ["The remaining notes are on the crystal's structure and ground state.", "At its size, the gap in r²SCAN is typically 20 to 40% too narrow, by our tests, and can be under half the real one."]}, "run_times": {"this_property": ["r²SCAN single point with band energies, 7 runs (32 atoms, 36 k-points): from 10 s (bands at 2 k-points) to 52 s (bands at 320 k-points) on 16 vCPUs (AMD EPYC), summing to 3.9 min.", "BoltzTraP2, band interpolation and Boltzmann transport (32 atoms, 7 bands, 580 irreducible k-points): 18 s on 4 vCPUs (AMD EPYC).", "Together these used 64 vCPU-minutes."]}}